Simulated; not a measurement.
{"series": "Adsorption of the compounds MF6 on fluorinated β-Ga₂O₃(010), with 2.9 terminal F and 8.7 bridging F per nm²", "what_changes": "the central atom M", "about": "These values are gathered from the members' own records, and the series may have further members that aren't given here. A pair of members is compared in the methods that have both. The methods disagree on it if two put it in opposite orders, each by more than any stated margin, and it's otherwise too close to tell if one is within that margin. Signs are counted likewise. A percentage is null where the mean size is within the margin. Agreement between methods doesn't show that they're right.", "quantities": [{"quantity": "adsorption energy, in eV", "methods_and_checks": ["Plane-wave PAW DFT, with one adsorbate in a periodic slab's cell. A learned potential proposed the poses, r²SCAN+rVV10 relaxed the best, and the other functionals took its lowest structure, which they relaxed again on metals and left as it was elsewhere, so another form may be lower in them. Each value is for the lowest structure found in which the adsorbate stays whole, counted from the clean slab and the free adsorbate, and is negative for binding. A member that reacted in every start, or in effect in its lowest structure, is missing. Reactions weren't searched for and no barrier was calculated, so a member with no remark on a lower product may be only metastable too. Members can also differ in their cell, as each one's coverage shows, and unlike surfaces in their slab's thickness and in how fully they're ended."], "members": [{"member": "SF6", "note": "0.7 per nm²; F partly bonded to the surface's Ga at 2.48 Å; counted from a metastable form of the clean slab; its class is unchecked against measurements", "r²SCAN+rVV10": -0.47, "rev-vdW-DF2": -0.27, "RPBE-D3": -0.18, "HSE06-D3": -0.32, "ωB97M-V": -0.43}, {"member": "MoF6", "note": "0.7 per nm²; Mo bonded to the surface's F at 2.02 Å; counted from a metastable form of the clean slab; its class is unchecked against measurements", "r²SCAN+rVV10": -1.12, "rev-vdW-DF2": -0.55, "RPBE-D3": -0.14, "HSE06-D3": -0.81, "ωB97M-V": -1.02}, {"member": "WF6", "note": "0.7 per nm²; W bonded to the surface's F at 2.02 Å; counted from a metastable form of the clean slab; its class is unchecked against measurements", "r²SCAN+rVV10": -1.1, "rev-vdW-DF2": -0.54, "RPBE-D3": -0.09, "HSE06-D3": -0.83, "ωB97M-V": -1.02}], "agreement": {"margin": 0.05, "all methods": {"on_each_member's_sign": {"agree": 3, "disagree": 0}, "on_each_pair's_order": {"agree": 0, "disagree": 1, "too_close_to_tell": 2}}, "rev-vdW-DF2 against r²SCAN+rVV10": {"on_each_member's_sign": {"agree": 3, "disagree": 0}, "on_each_pair's_order": {"agree": 2, "disagree": 0, "too_close_to_tell": 1}, "mean_difference": 0.443, "mean_absolute_difference_as_percent_of_the_mean_size": 49.4, "mean_absolute_difference_in_changes_between_members_as_percent_of_their_mean_size": 56.9}, "RPBE-D3 against r²SCAN+rVV10": {"on_each_member's_sign": {"agree": 3, "disagree": 0}, "on_each_pair's_order": {"agree": 0, "disagree": 1, "too_close_to_tell": 2}, "mean_difference": 0.76, "mean_absolute_difference_as_percent_of_the_mean_size": 84.8, "mean_absolute_difference_in_changes_between_members_as_percent_of_their_mean_size": 110.8}, "HSE06-D3 against r²SCAN+rVV10": {"on_each_member's_sign": {"agree": 3, "disagree": 0}, "on_each_pair's_order": {"agree": 2, "disagree": 0, "too_close_to_tell": 1}, "mean_difference": 0.243, "mean_absolute_difference_as_percent_of_the_mean_size": 27.1, "mean_absolute_difference_in_changes_between_members_as_percent_of_their_mean_size": 24.6}, "ωB97M-V against r²SCAN+rVV10": {"on_each_member's_sign": {"agree": 3, "disagree": 0}, "on_each_pair's_order": {"agree": 2, "disagree": 0, "too_close_to_tell": 1}, "mean_difference": 0.0733, "mean_absolute_difference_as_percent_of_the_mean_size": 8.2, "mean_absolute_difference_in_changes_between_members_as_percent_of_their_mean_size": 9.2}}}]}